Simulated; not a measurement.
{"title": "Diffusion of H through Au, as an interstitial", "series": ["H in elemental metals, between the sites", "Light impurities in Au, between the sites"], "method": "Plane-wave PAW DFT in VASP 6.6.1, in a neutral periodic cell of the ideal crystal, of fixed size, with no spin–orbit coupling. The supercells have no spin, though PBEsol tested the guest's main structures for a moment. The learned potentials PET-MAD-S 1.6 and PET-OMat-S 1.0 proposed structures and shaped the optimiser's steps, and give none of the values. r²SCAN relaxed them with quicker settings: a coarse 2×2×2 k-mesh, a smearing of 0.2 eV, a cutoff of 400 eV, and softer PAW datasets, some with fewer semicore shells. Those also gave the guest's force constants, by central differences with the host held still. Its final energies are single points at 500 eV, with the recommended or harder datasets, on a 5×5×5 mesh in the coarse mesh's density (Harris's energy), extrapolated from a smearing of 0.1 eV to none. For those each structure was given any symmetry that it had within 0.1 Å, and stretched to those datasets' lattice, which was relaxed at 800 eV. r²SCAN+rVV10, PBEsol and RPBE gave single points at those structures on the coarse mesh, stretched to each one's own lattice (for r²SCAN+rVV10 only to first order, by the pressure), and take r²SCAN's correction for the mesh and its force constants. Each relaxed its own gases and elements.", "search": "Between them the potentials found 7 forms and tried 68 paths. r²SCAN's runs on those that could matter numbered 9 for single points, 3 for relaxations and 4 for searches for saddles. Each new saddle that converged was followed down to its ends. Twenty random cases were searched again, harder and from another seed but with the same potentials. They gave no path that was over 0.02 eV (1%) lower. The guest may push out a host atom that stays near, but the crystal has no other defect. In a real film, grain boundaries are often much faster than the lattice.", "definitions": "A migration barrier is the highest saddle of the lowest path found on which the guest can travel without end in those directions, over its lowest form. Directions are on the conventional cell's three axes. The diffusivity is a lone interstitial's, from harmonic transition-state theory for each hop found, summed over the crystal's network of them. It counts only the guest's own vibrations, and leaves out the host's, tunnelling, recrossing, expansion, melting and changes of phase. The theory fails where a barrier is under a few kT, and an error of 0.1 eV is 0.75 decades at 400 °C. The activation energy and D₀ are those of the tangent to ln D against 1/kT. The permeability is the interstitials' steady flux times a film's thickness, with 1 bar of each named gas on one side and no guest on the other. It assumes a dilute solution, surfaces in equilibrium with the gases, and that no compound of the guest forms, so under a reactive gas it's only a coefficient, to be scaled down to the guest's real activity. A relaxation volume is the defect's swelling of the crystal at a fixed shape: the rise in the cell's pressure times its volume, over the bulk modulus for an even scaling of the perfect crystal. A free crystal's can differ much where the crystal is anisotropic or its atoms shift under pressure, and a small one even in sign. The strain energy is roughly what the even swelling would release, and hasn't been taken off.", "known_errors": "The main method was set against measurements of hydrogen in metals: 7 activation energies were off by 22% on average (0.05 eV, at worst 0.19, and 5 too high), and their changes between hosts by 44%, with the right sign in 11 of the 12 large ones; 6 diffusivities were off by 0.3 decades on average (at worst 0.6, and 4 too high). That missed our marks for the activation energies. Any other quantity here is unchecked. In tests, a still finer mesh moved barriers by up to 0.04 eV (3%) in eight cases, harder datasets at 600 eV by up to 0.01 eV (1%) in six, and a self-consistent density by as much in five. The fine mesh's own correction can be 0.2 eV (about 10%), so the path that the coarse one chose may not be quite the lowest. The cell's size wasn't tested. Relaxation volumes come from the coarse mesh, and were up to 12% off for five interstitials, and probably about 20% for copper's vacancy, though one doubtful test gave 50%. A hop that seemed to lie well under the highest had only one single point, which can miss its top.", "host": {"name": "Au", "structure": "face-centred cubic", "space_group": "Fm-3m (225)", "r²SCAN lattice constants, Å": [4.127, 4.127, 4.127], "r²SCAN bulk modulus, under a uniform stretch with no relaxation, GPa": 154, "supercell": "108 sites, about 12 Å or more from their images"}, "traps": "In r²SCAN, a vacancy binds this guest by 0.34 eV. Such traps lower the effective diffusivity, but not the steady permeation by interstitials.", "values": {"migration barrier in all three dimensions, eV": {"static": {"r²SCAN": 0.17, "r²SCAN+rVV10": 0.16, "PBEsol": 0.11, "RPBE": 0.15}, "with zero-point energies": {"r²SCAN": 0.14, "r²SCAN+rVV10": 0.12, "PBEsol": 0.1, "RPBE": 0.12}}, "agreement": "r²SCAN, r²SCAN+rVV10, PBEsol and RPBE put the lowest static barrier from 0.11 to 0.17 eV, a spread of 35% of r²SCAN's value.", "diffusivity": {"log₁₀ D, with D in m²/s": {"100 °C": {"r²SCAN": -8.3, "r²SCAN+rVV10": -8.2, "PBEsol": -8.0, "RPBE": -8.1}, "400 °C": {"r²SCAN": -7.6, "r²SCAN+rVV10": -7.6, "PBEsol": -7.5, "RPBE": -7.5}, "800 °C": {"r²SCAN": -7.4, "r²SCAN+rVV10": -7.4, "PBEsol": -7.3, "RPBE": -7.4}}, "activation energy at 400 °C, eV": {"r²SCAN": 0.1, "r²SCAN+rVV10": 0.09, "PBEsol": 0.07, "RPBE": 0.08}, "log₁₀ D₀ at 400 °C, with D₀ in m²/s": {"r²SCAN": -6.9, "r²SCAN+rVV10": -6.9, "PBEsol": -7.0, "RPBE": -7.0}}, "r²SCAN's diffusivity of deuterium over that of H": {"100 °C": 0.69, "400 °C": 0.71, "800 °C": 0.71}, "log₁₀ of the permeability, in atoms m⁻¹ s⁻¹": {"under H₂": {"100 °C": {"r²SCAN": 5.6, "r²SCAN+rVV10": 6.1, "PBEsol": 8.8, "RPBE": 4.4}, "400 °C": {"r²SCAN": 11.8, "r²SCAN+rVV10": 12.0, "PBEsol": 13.5, "RPBE": 11.1}, "800 °C": {"r²SCAN": 14.7, "r²SCAN+rVV10": 14.9, "PBEsol": 15.8, "RPBE": 14.3}}}}, "the lowest form, in r²SCAN": {"form": "The guest lies 1.79 Å from the nearest site, which is one of Au.", "guest's nearest atoms' distances, Å": {"Au": [1.9, 1.9, 1.9, 1.9]}, "guest's Bader charge, e": -0.02, "guest's Bader volume, Å³": 2.7, "quanta of the guest's vibrations, meV": [85, 85, 85], "relaxation volume, Å³": 4.0, "strain energy of the fixed cell, eV": 0.0, "atoms around the guest (x y z from it, Å)": "Au 1.09 1.09 1.09; Au -1.09 -1.09 1.09; Au 1.09 -1.09 -1.09; Au -1.09 1.09 -1.09; Au 1.03 1.03 -3.10; Au -1.03 -1.03 -3.10; Au 1.03 -1.03 3.10; Au -1.03 1.03 3.10; Au -3.10 1.03 1.03; Au 3.10 -1.03 1.03; Au 1.03 -3.10 1.03; Au -1.03 3.10 1.03; Au -3.10 -1.03 -1.03; Au 3.10 1.03 -1.03; Au 1.03 3.10 -1.03; Au -1.03 -3.10 -1.03"}, "the highest saddle for travel in all three dimensions, in r²SCAN": {"on a hop in which": "the guest moves 0.93 Å", "form": "The guest lies 1.74 Å from the nearest site, which is one of Au.", "guest's nearest atoms' distances, Å": {"Au": [1.83, 1.83, 2.17, 2.17]}, "guest's Bader charge, e": 0.0, "guest's Bader volume, Å³": 2.8, "quanta of the guest's vibrations across the path, meV": [80, 104], "relaxation volume, Å³": 3.1, "strain energy of the fixed cell, eV": 0.0, "atoms around the guest (x y z from it, Å)": "Au 1.78 -0.39 0.00; Au -0.39 1.78 0.00; Au -0.37 -0.37 -2.10; Au -0.37 -0.37 2.10; Au -2.49 -0.37 0.00; Au -0.37 -2.49 0.00; Au 1.71 1.71 -2.07; Au 1.71 1.71 2.07"}, "path": {"about": "These hops can be repeated without end, with any steps between forms that differ by under 0.35 Å, which are taken to have no barrier and aren't listed. Energies here are r²SCAN's with the quicker settings, which can be 0.1 eV or more off, over form A, which is the lowest. A form with no energy wasn't fully relaxed in DFT, and its shape may be a learned potential's.", "forms": {"A": {"energy, eV": 0.0, "form": "The guest lies 1.79 Å from the nearest site, which is one of Au.", "guest's nearest atoms' distances, Å": {"Au": [1.9, 1.9, 1.9, 1.9]}}, "B": {"energy, eV": 0.08, "form": "The guest lies 1.73 Å from the nearest site, which is one of Au.", "guest's nearest atoms' distances, Å": {"Au": [1.83, 1.83, 1.83]}}}, "hops": [{"from": "A", "to": "B", "in which": "the guest moves 0.99 Å", "top, eV": 0.08}, {"from": "B", "to": "B", "in which": "the guest moves 0.93 Å", "top, eV": 0.11}, {"from": "B", "to": "A", "in which": "the guest moves 0.99 Å", "top, eV": 0.08}]}, "run_times": ["a perfect crystal, relaxed in r²SCAN in VASP, 3 runs (1 atoms): 52 to 102 s each on 32 vCPUs (AMD EPYC).", "a perfect crystal, relaxed in PBEsol in VASP, 2 runs (1 atoms): 42 to 45 s each on 32 vCPUs (AMD EPYC).", "a perfect crystal, relaxed in RPBE in VASP, 2 runs (1 atoms): 50 to 63 s each on 32 vCPUs (AMD EPYC).", "a perfect crystal, relaxed in r²SCAN+rVV10 in VASP, 2 runs (1 atoms): 89 to 118 s each on 32 vCPUs (AMD EPYC).", "a reference gas, relaxed in r²SCAN in VASP, with its vibrations (2 atoms): 197 s on 16 vCPUs (AMD EPYC).", "a reference gas, relaxed in PBEsol in VASP, with its vibrations (2 atoms): 195 s on 16 vCPUs (AMD EPYC).", "a reference gas, relaxed in RPBE in VASP, with its vibrations (2 atoms): 90 s on 16 vCPUs (AMD EPYC).", "a reference gas, relaxed in r²SCAN+rVV10 in VASP, with its vibrations (2 atoms): 550 s on 16 vCPUs (AMD EPYC).", "single points in r²SCAN and r²SCAN+rVV10 in VASP, with Bader charges by critic2, and r²SCAN's levels on the fine mesh, 5 runs (108 to 109 atoms): 2,389 to 5,678 s each on 32 vCPUs (AMD EPYC, Intel Xeon).", "a PBEsol single point in VASP, on the coarse mesh, 5 runs (108 to 109 atoms): 516 to 672 s each on 16 vCPUs (AMD EPYC).", "a RPBE single point in VASP, on the coarse mesh, 5 runs (108 to 109 atoms): 835 to 1,063 s each on 16 vCPUs (AMD EPYC, Intel Xeon).", "a search for forms and paths with the learned potential PET-MAD-S 1.6, which only proposes structures (109 atoms): 793 s on 8 vCPUs (Intel Xeon).", "a search for forms and paths with the learned potential PET-OMat-S 1.0, which only proposes structures (109 atoms): 788 s on 8 vCPUs (Intel Xeon).", "the choice of the next runs, with any further paths from the learned potential PET-MAD-S 1.6, 8 runs: 2 to 81 s each on 4 vCPUs (AMD EPYC, Intel Xeon).", "a r²SCAN single point in VASP, to screen a proposed structure, 9 runs (109 atoms): 588 to 861 s each on 16 vCPUs (AMD EPYC, Intel Xeon).", "a r²SCAN relaxation in VASP, with the guest's force constants, 3 runs (109 atoms): 1,944 to 3,257 s each on 32 vCPUs (AMD EPYC, Intel Xeon).", "a r²SCAN search for a saddle in VASP, with the guest's force constants and a descent to its ends, 4 runs (109 atoms): 1,270 to 4,397 s each on 32 vCPUs (AMD EPYC, Intel Xeon).", "PBEsol single points in VASP, with and without spin, 2 runs (109 atoms): 1,733 to 1,927 s each on 16 vCPUs (AMD EPYC)."]}